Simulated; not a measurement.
{"property": "how strain changes a point defect's energies", "host": "β-Ga2O3", "formula": "Ga2O3", "defect": "Hf on a site of Ga paired with Li on a site of Ga", "symbol": "Hf_Ga–Li_Ga", "method": "Plane-wave PAW DFT, in a supercell of 170 sites with one k-point away from Γ, Gaussian smearing of 0.01 eV and no symmetry, at 0 K and without vibrations, dispersion or spin–orbit coupling. Each charge starts from its own lowest site, structure and spin, which a search of many sites, rebonded shapes and random moves had found in r²SCAN and HSE06, without strain and with an older build. HSE06 relaxed the atoms to 0.005 eV/Å without strain, and to 0.01 at each strain of the series. DD-r²SCAN, r²SCAN and HSEsol each moved the atoms again, without strain. Each method has its own lattice and elastic constants, and its cutoff's middle is 510 eV in HSE06, 570 eV in DD-r²SCAN, 570 eV in r²SCAN and 570 eV in HSEsol. DD-r²SCAN is a dielectric-dependent global hybrid on r²SCAN, whose 26.5% of exact exchange is the inverse of r²SCAN's optical permittivity. G₀W₀ gives only the slope of the host's gap, on r²SCAN's orbitals and lattice and among 4×2×2 k-points, and warned that its gap or screening isn't converged. Each relaxed cell was searched for lower electronic states, with an open shell's net spin held. A strained one starts from the unstrained structure and magnetic order, so another form may come lower under strain. Dipoles come from the stress less the perfect supercell's, averaged over the defect's own symmetry. Charged formation energies have Kumagai and Oba's correction, with r²SCAN's static permittivity and its slope in the strain. Their dipoles take the band edge's own slope, in place of the program's estimated offset.", "known_error": "Against measurements, and as a share of their mean size, HSE06 missed the volumes of 12 dopants in Si, Ge, GaAs and diamond by 20% on average, the pressure shifts of 16 levels in Si, Ge, GaAs and InP by 19%, and the traceless dipoles of 6 defects in Si and diamond by 26%, with every clear sign right. Most of those levels' shifts are largely the band's own. No other host was checked, and so no oxide or nitride.", "definitions": "Strain and stress are positive in tension. The conventional cell's a lies along x and its b in the plane of x and y, and tensors are listed as xx, yy, zz, yz, xz and xy. The elastic dipole is minus the formation energy's slope in the strain, with the atoms' chemical potentials fixed. The relaxation volume is that energy's slope in the pressure, where 1 Å³ is 6.24 meV/GPa. It's the crystal's change of volume at a fixed number of sites. An atom's listed neighbours are only its nearest, and may leave out bonds that are over about a tenth longer. A charged defect's values depend on where its electrons go, and have the Fermi level tied to the valence band's top unless they name the conduction band. Where a strain splits either edge, dipoles and slopes take its mean, while the series takes the highest valence state and the lowest conduction one. Under biaxial strain the crystal is a film on the named plane with a free face, and under uniaxial stress a bar along the named direction with free sides, both by linear elasticity. The values hold only for the printed form and its copies under the host's symmetry. Any form on an unlike site or along an unlike bond wasn't strained, though it can lie close in energy and have slopes of the other sign.", "notes": ["By the search it can also take the charge +2, at which it wasn't strained.", "All the methods share a supercell and k-point that needn't have the host's symmetry. Where an unpaired electron has nearly equal orbitals to choose from, that can pick one or turn the dipole.", "r²SCAN has no value for the charge 0, since its spin was shared out differently."], "host_crystal": {"space_group": "C2/m", "a_b_c_Å": {"HSE06": [12.279, 3.042, 5.808], "DD-r²SCAN": [12.163, 3.017, 5.77], "r²SCAN": [12.256, 3.04, 5.809], "HSEsol": [12.166, 3.019, 5.764]}, "β_in_HSE06_degrees": 103.8, "volume_per_atom_Å3": {"HSE06": 10.53, "DD-r²SCAN": 10.28, "r²SCAN": 10.51, "HSEsol": 10.28}, "bulk_modulus_GPa": {"HSE06": 181, "DD-r²SCAN": 197, "r²SCAN": 181, "HSEsol": 190}, "elastic_constants_in_HSE06_GPa": {"C11": 246, "C12": 127, "C13": 135, "C15": -19, "C22": 357, "C23": 81, "C25": 14, "C33": 358, "C35": 8, "C44": 52, "C46": 18, "C55": 76, "C66": 99}, "band_gap_eV": {"HSE06": 4.19, "DD-r²SCAN": 5.74, "r²SCAN": 3.02, "HSEsol": 4.31}, "gap_under_pressure_meV_per_GPa": {"HSE06": 46.3, "DD-r²SCAN": 44.7, "r²SCAN": 45.0, "HSEsol": 44.4, "G₀W₀": 53.8}, "dipole_to_add_per_unit_charge_for_the_conduction_band_in_HSE06_eV": [8.4, 7.8, 9.0, 0.0, -0.6, 0.0]}, "states": [{"charge": 1, "net_spin_μB": 2, "structure_in_HSE06": {"point_group_within_0.04_Å": "1", "in_words": "One Li has 4 O at 1.82 to 1.94 Å, and lies 0.15 Å from a site of Ga, which in the perfect crystal has 4 neighbours at a mean 1.84 Å. One Hf has 6 O at 2.03 to 2.15 Å, and lies on a site of Ga, which in the perfect crystal has 6 neighbours at a mean 2.00 Å. The largest moments, in μB, are 0.86 on O and 0.79 on O.", "nearest_atoms_Å": ["Li -0.71 -0.71 1.29", "Hf 0.72 0.71 -1.29", "O -1.77 0.75 1.08", "O 0.69 -0.84 0.07", "O -1.75 -2.31 1.04", "O -0.37 -0.77 3.20", "O -1.28 0.75 -1.66", "O 1.09 -0.85 -2.53", "O 1.10 2.34 -2.49", "O 2.72 0.79 -0.61", "O 0.58 2.29 0.17"]}, "Bader_charges_and_volumes_in_HSE06": "Li +0.89 e and 2.8 Å³; Hf +2.78 e and 9.7 Å³; the perfect host's Ga +2.01 e and 7.7 Å³; the perfect host's O -1.34 e and 12.4 Å³", "elastic_dipole_eV": {"HSE06": [12.3, 12.4, 9.6, -0.2, 1.0, -0.6], "DD-r²SCAN": [13.2, 13.4, 11.0, -0.2, 1.3, -0.6], "r²SCAN": [11.5, 11.2, 8.2, 0.1, 0.5, -0.4], "HSEsol": [12.8, 12.6, 9.5, -0.1, 1.1, -0.6]}, "relaxation_volume_Å3": {"HSE06": 10.3, "DD-r²SCAN": 10.3, "r²SCAN": 9.4, "HSEsol": 10.0}, "relaxation_volume_with_the_Fermi_level_at_the_conduction_band_Å3": {"HSE06": 17.7, "DD-r²SCAN": 17.5, "r²SCAN": 16.6, "HSEsol": 17.1}, "slopes_of_the_formation_energy": {"meV_per_%_of_biaxial_strain": {"(0 0 1)": {"HSE06": -190, "DD-r²SCAN": -199, "r²SCAN": -176, "HSEsol": -195}}, "meV_per_%_of_strain_under_uniaxial_stress": {"[1 0 0]": {"HSE06": -59, "DD-r²SCAN": -62, "r²SCAN": -58, "HSEsol": -65}}}}, {"charge": 0, "net_spin_μB": 1, "structure_in_HSE06": {"point_group_within_0.04_Å": "1", "in_words": "One Li has 6 O at 1.98 to 2.16 Å, and lies on a site of Ga, which in the perfect crystal has 6 neighbours at a mean 2.00 Å. One Hf has 6 O at 1.93 to 2.24 Å, and lies on a site of Ga, which in the perfect crystal has 6 neighbours at a mean 2.00 Å. The largest moments, in μB, are 0.84 on O.", "nearest_atoms_Å": ["Li 0.00 -1.48 0.08", "Hf 0.00 1.48 -0.08", "O 0.45 0.08 -1.33", "O -1.92 -1.47 -0.42", "O -2.02 1.56 -0.40", "O -0.13 0.14 1.49", "O 0.33 3.17 -1.23", "O 1.97 -1.46 0.74", "O -0.14 -3.12 1.41", "O 1.99 1.61 0.65", "O 0.35 -3.08 -1.28", "O -0.15 3.16 1.40"]}, "Bader_charges_and_volumes_in_HSE06": "Li +0.90 e and 2.9 Å³; Hf +2.75 e and 9.7 Å³", "elastic_dipole_eV": {"HSE06": [11.6, 11.7, 13.3, -0.7, 1.8, 0.6], "DD-r²SCAN": [12.6, 12.8, 14.3, -0.8, 1.8, 0.6], "HSEsol": [11.5, 11.7, 13.1, -0.7, 1.8, 0.8]}, "relaxation_volume_Å3": {"HSE06": 10.7, "DD-r²SCAN": 10.7, "HSEsol": 10.1}, "slopes_of_the_formation_energy": {"meV_per_%_of_biaxial_strain": {"(0 0 1)": {"HSE06": -155, "DD-r²SCAN": -167, "HSEsol": -151}}, "meV_per_%_of_strain_under_uniaxial_stress": {"[1 0 0]": {"HSE06": -45, "DD-r²SCAN": -49, "HSEsol": -45}}}}, {"charge": -1, "net_spin_μB": 0, "structure_in_HSE06": {"point_group_within_0.1_Å": "1", "in_words": "One Li has 5 O at 1.94 to 2.16 Å, and lies 0.15 Å from a site of Ga, which in the perfect crystal has 6 neighbours at a mean 2.00 Å. One Hf has 6 O at 1.93 to 2.25 Å, and lies on a site of Ga, which in the perfect crystal has 6 neighbours at a mean 2.00 Å.", "nearest_atoms_Å": ["Li 0.01 -1.53 -0.01", "Hf -0.01 1.53 0.01", "O 0.45 0.15 -1.26", "O 0.46 -3.04 -1.16", "O -1.96 -1.37 -0.31", "O -2.03 1.64 -0.32", "O -0.14 0.24 1.59", "O 0.31 3.23 -1.15", "O 1.98 1.69 0.73", "O 1.96 -1.38 0.84", "O -0.14 -3.06 1.52", "O -0.16 3.23 1.48"]}, "Bader_charges_and_volumes_in_HSE06": "Li +0.90 e and 2.9 Å³; Hf +2.75 e and 9.7 Å³", "elastic_dipole_eV": {"HSE06": [11.5, 11.3, 13.3, -0.3, 0.2, -0.1], "DD-r²SCAN": [12.2, 12.1, 14.4, -0.3, 0.0, -0.2], "r²SCAN": [11.2, 10.8, 12.6, -0.2, 0.2, -0.1], "HSEsol": [11.4, 11.2, 13.4, -0.2, 0.1, -0.1]}, "relaxation_volume_Å3": {"HSE06": 10.6, "DD-r²SCAN": 10.3, "r²SCAN": 10.1, "HSEsol": 10.0}, "relaxation_volume_with_the_Fermi_level_at_the_conduction_band_Å3": {"HSE06": 3.2, "DD-r²SCAN": 3.2, "r²SCAN": 2.9, "HSEsol": 2.9}, "slopes_of_the_formation_energy": {"meV_per_%_of_biaxial_strain": {"(0 0 1)": {"HSE06": -148, "DD-r²SCAN": -152, "r²SCAN": -140, "HSEsol": -141}}, "meV_per_%_of_strain_under_uniaxial_stress": {"[1 0 0]": {"HSE06": -40, "DD-r²SCAN": -40, "r²SCAN": -39, "HSEsol": -38}}}}], "levels": [{"transition": "(+1/0)", "notes": ["These charges' lowest forms are different centres, on unlike sites, along unlike axes or with their parts exchanged. So this level and its shifts hold only if the defect can move from one to the other."], "above_the_valence_band_eV": {"HSE06": 0.86, "DD-r²SCAN": 1.66, "HSEsol": 0.81}, "growth_of_its_distance_from_the_valence_band_meV_per_GPa": {"HSE06": 3, "DD-r²SCAN": 2, "HSEsol": 1}, "growth_of_its_distance_from_the_conduction_band_meV_per_GPa": {"HSE06": 43, "DD-r²SCAN": 42, "HSEsol": 44}}, {"transition": "(0/-1)", "above_the_valence_band_eV": {"HSE06": 1.15, "DD-r²SCAN": 1.95, "HSEsol": 1.08}, "growth_of_its_distance_from_the_valence_band_meV_per_GPa": {"HSE06": -1, "DD-r²SCAN": -2, "HSEsol": -1}, "growth_of_its_distance_from_the_conduction_band_meV_per_GPa": {"HSE06": 47, "DD-r²SCAN": 47, "HSEsol": 45}}], "agreement_of_the_methods": "Each of the defect's volumes and slopes has 3 to 4 methods. Of the 13 that aren't close to zero, they agree on every sign, and their range is a median 8% of the largest size. They differ on the order of the charges' volumes.", "series_in_HSE06": {"hydrostatic_pressure": {"volume_change_%": [-1.5, 0.0, 1.5], "pressure_GPa": [2.8, 0.0, -2.63], "band_gap_eV": [4.316, 4.19, 4.065], "charge_+1": {"change_in_formation_energy_meV": [171, 0, -175], "the_same_at_the_conduction_band_meV": [297, 0, -300], "mean_distance_from_Li_to_its_4_nearest_O_Å": [1.871, 1.889, 1.907], "mean_distance_from_Hf_to_its_6_nearest_O_Å": [2.07, 2.076, 2.082]}, "charge_0": {"change_in_formation_energy_meV": [179, 0, -185], "mean_distance_from_Li_to_its_6_nearest_O_Å": [2.081, 2.101, 2.122], "mean_distance_from_Hf_to_its_5_nearest_O_Å": [2.04, 2.046, 2.052]}, "charge_-1": {"change_in_formation_energy_meV": [177, 0, -183], "mean_distance_from_Li_to_its_5_nearest_O_Å": [2.056, 2.075, 2.094], "mean_distance_from_Hf_to_its_5_nearest_O_Å": [2.039, 2.045, 2.051]}, "(+1/0)_between_different_centres_above_the_valence_band_eV": [0.871, 0.863, 0.853], "(0/-1)_above_the_valence_band_eV": [1.151, 1.153, 1.156]}, "biaxial_strain_on_(0 0 1)": {"strain_%": [-2.0, -1.0, 0.0, 1.0, 2.0], "stress_GPa": [-7.17, -3.62, 0.0, 3.62, 7.17], "volume_change_per_unit_strain": 1.39, "band_gap_eV": [4.386, 4.293, 4.19, 4.038, 3.861], "rise_of_the_valence_top_beyond_its_mean_slope_meV": [-2, -1, 0, 41, 98], "charge_+1": {"change_in_formation_energy_meV": [332, 177, 0, -155, -311], "the_same_at_the_conduction_band_meV": [528, 280, 0, -307, -640], "mean_distance_from_Li_to_its_4_nearest_O_Å": [1.856, 1.872, 1.889, 1.906, 1.925], "mean_distance_from_Hf_to_its_6_nearest_O_Å": [2.064, 2.07, 2.076, 2.082, 2.089]}, "charge_0": {"change_in_formation_energy_meV": [284, 149, 0, -161, -334], "mean_distance_from_Li_to_its_6_nearest_O_Å": [2.067, 2.083, 2.101, 2.121, 2.141], "mean_distance_from_Hf_to_its_5_nearest_O_Å": [2.037, 2.041, 2.046, 2.052, 2.057]}, "charge_-1": {"change_in_formation_energy_meV": [260, 140, 0, -198, -428], "mean_distance_from_Li_to_its_5_nearest_O_Å": [2.046, 2.059, 2.075, 2.093, 2.113], "mean_distance_from_Hf_to_its_5_nearest_O_Å": [2.037, 2.041, 2.045, 2.05, 2.056]}, "(+1/0)_between_different_centres_above_the_valence_band_eV": [0.816, 0.835, 0.863, 0.858, 0.84], "(0/-1)_above_the_valence_band_eV": [1.129, 1.145, 1.153, 1.116, 1.06]}, "uniaxial_stress_along_[1 0 0]": {"strain_%": [-1.0, 0.0, 1.0], "stress_GPa": [-1.6, 0.0, 1.59], "volume_change_per_unit_strain": 0.39, "band_gap_eV": [4.221, 4.19, 4.157], "charge_+1": {"change_in_formation_energy_meV": [57, 0, -56], "the_same_at_the_conduction_band_meV": [88, 0, -89], "mean_distance_from_Li_to_its_4_nearest_O_Å": [1.885, 1.889, 1.892], "mean_distance_from_Hf_to_its_6_nearest_O_Å": [2.075, 2.076, 2.077]}, "charge_0": {"change_in_formation_energy_meV": [45, 0, -45], "mean_distance_from_Li_to_its_6_nearest_O_Å": [2.098, 2.101, 2.104], "mean_distance_from_Hf_to_its_5_nearest_O_Å": [2.044, 2.046, 2.048]}, "charge_-1": {"change_in_formation_energy_meV": [40, 0, -43], "mean_distance_from_Li_to_its_5_nearest_O_Å": [2.071, 2.075, 2.08], "mean_distance_from_Hf_to_its_5_nearest_O_Å": [2.043, 2.045, 2.047]}, "(+1/0)_between_different_centres_above_the_valence_band_eV": [0.852, 0.863, 0.874], "(0/-1)_above_the_valence_band_eV": [1.148, 1.153, 1.155]}}, "run_times": ["HSE06 relaxation and search for lower states of the perfect supercell, in the DFT code (170 atoms): 29 s on one H200.", "HSE06 relaxation and search for lower states, in the DFT code, 3 runs (170 atoms): 32 to 42 s each on one H100.", "HSE06 relaxations and searches for lower states under strain of the perfect supercell, in the DFT code, 2 runs (170 atoms): 53 to 57 s each on one H200.", "HSE06 relaxations and searches for lower states under strain of the perfect supercell, in the DFT code (170 atoms): 91 s on one H100.", "HSE06 relaxations and searches for lower states under strain, in the DFT code, 3 runs (170 atoms): 205 to 303 s each on one H100.", "DD-r²SCAN relaxation and search for lower states of the perfect supercell, in the DFT code (170 atoms): 42 s on one H200.", "DD-r²SCAN relaxation and search for lower states, in the DFT code, 3 runs (170 atoms): 45 to 66 s each on one H100.", "r²SCAN relaxation and search for lower states of the perfect supercell, in the DFT code (170 atoms): 139 s on 8 vCPUs (AMD EPYC).", "r²SCAN relaxation and search for lower states, in the DFT code, 3 runs (170 atoms): 266 to 690 s each on 8 vCPUs (AMD EPYC 9755).", "HSEsol relaxation and search for lower states of the perfect supercell, in the DFT code (170 atoms): 41 s on one H100.", "HSEsol relaxation and search for lower states, in the DFT code, 3 runs (170 atoms): 46 to 68 s each on one H100."]}